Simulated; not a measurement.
{"material": "Pnma BeAl₂O₄(100) on Pnma BiCuS₂(001)", "family": "junctions of semiconductors and insulators", "design": {"substrate": "BiCuS2", "film": "BeAl2O4", "fit": 1}, "method": "One abrupt interface between two stoichiometric slabs in vacuum, at 0 K, with the film strained to the substrate. Indices are on the axes of each space group's standard setting. Each crystal was relaxed beforehand in r²SCAN+rVV10 in VASP. The learned potential PET-MAD ranked its faces and endings, and with D3 chose the arrangement, and but for magnetic metals and some other magnets set the film's thinning and inner displacements and each slab's far face, which DFT holds as they are. r²SCAN+rVV10 in our DFT code (PAW, 480 eV, dipole correction) relaxed up to 6 Å on each side of the interface, and the same atoms of each slab alone, for up to three pairs of endings. The values are those of the pair with the highest work of separation less the cost of its two cuts, which is the potential's less what the bare slabs gain in DFT. Band edges are those of the unstrained bulk crystals in HSE06, plus any spin–orbit shift, lined up by the atoms' potentials in each slab's middle, and followed to the interface along any field there. The spin–orbit shifts of BiCuS₂ are HSE06's own, on that build. They're how far the whole zone's edges move, against the mean potential, when the coupling is turned on.", "check_against_measurements": {"summary": "The valence offsets were compared with published measurements on 103 pairs, whatever face was measured, and the conduction offsets on 40, many of them derived from measured gaps. They were 0.91 and 0.93 eV off (root mean square). Half of the valence offsets were within 0.38 eV, but 19 missed by over 1 eV, and the worst by 3.9 eV. Sorted afterwards, those with a face that is said to be made neutral by a partly filled plane, or with a warning of a field, did no better than predicting no change, and those with a gap of over 6 eV were about 1.2 eV off. The work and the dipole are unchecked. About a fifth of the library was added after this comparison: most of its magnets, ordered alloys and semimetals, every crystal of over 24 atoms, and those with Pr, Nd or a noble gas.", "properties": {"valence offset": {"bar": "missed, with a mean error in a change of 0.92 eV, against a bar of 0.35 and 1.76 for predicting no change", "least_change_taken_as_resolved": "0.95 eV"}, "conduction offset": {"bar": "missed, with a mean error in a change of 0.70 eV, against a bar of 0.35 and 1.42 for predicting no change", "least_change_taken_as_resolved": "0.95 eV"}}}, "warnings": ["Only those faces of BeAl₂O₄ that have small cells were tried, so it may have one of lower energy.", "Nothing tests how far the two crystals would react in time, or whether this interface could be grown. Other faces, endings or oxygen contents can give very different values."], "caution": "Some of these results are doubtful; see the notes after them.", "substrate": {"formula": "BiCuS2", "space_group": "Pnma", "lattice_lengths_A": [6.179, 3.892, 14.384], "face": "(001)", "cells_in_the_ending": 1, "outer_planes_before_relaxing": "CuS, S at 1.2 Å, Bi at 1.7 Å", "on_the_relaxed_bare_face": "each element's outermost atom lies at a depth of 0.0 Å for S, 0.7 Å for Cu and 1.7 Å for Bi", "hse06_gap_eV": 1.08, "r2scan_rvv10_gap_without_spin_orbit_coupling_eV": 0.73, "spin_orbit_coupling_included": true, "bare_ionisation_energy_eV": 6.01, "bare_electron_affinity_eV": 4.93}, "film": {"formula": "BeAl2O4", "space_group": "Pnma", "lattice_lengths_A": [9.377, 5.46, 4.415], "face": "(100)", "cells_in_the_ending": 1, "outer_planes_before_relaxing": "Al, O₂ at 0.6 Å, BeO₂ at 1.4 Å, Al₂ at 2.1 Å", "on_the_relaxed_bare_face": "each element's outermost atom lies at a depth of 0.0 Å for O, 0.1 Å for Al and 0.5 Å for Be", "note": "The lattice lengths are the unstrained crystal's, and the bare levels the strained film's.", "hse06_gap_eV": 8.41, "r2scan_rvv10_gap_without_spin_orbit_coupling_eV": 7.38, "spin_orbit_coupling_included": false, "bare_ionisation_energy_eV": 7.51, "bare_electron_affinity_eV": -0.9}, "fit": "3 cells of BeAl₂O₄(100) on 3 of BiCuS₂(001), with [01-1] along [1-10], in 72.1 Å² and 264 atoms; the film is strained by +4.2% and −4.3% in the plane and +0.2% along its normal", "values": {"valence_offset_eV": -1.26, "conduction_offset_eV": 6.06, "work_of_separation_J_per_m2": 0.84, "shortest_distance_across_A": 2.01, "interface_dipole_eV": 0.24, "alignment": "straddling (type I), with the lower conduction edge in BiCuS₂ and the higher valence edge in BiCuS₂"}, "standard_errors": {}, "definitions": {"valence_offset_eV": "The film's valence edge less the substrate's.", "conduction_offset_eV": "The film's conduction edge less the substrate's.", "work_of_separation_J_per_m2": "The energy to part the interface into two relaxed slabs, with the film still strained.", "shortest_distance_across_A": "The shortest distance between an atom of the substrate and one of the film.", "interface_dipole_eV": "How far joining raises the film's levels against the substrate's, from where a common vacuum level puts them."}, "search": ["the learned potential PET-MAD, with D3's dispersion, relaxed 32 placings, and has a work of separation of 0.93 J/m² for this one", "BiCuS₂ ends, before relaxing and in one cell of its face, in CuS, S at 1.2 Å, Bi at 1.7 Å", "BeAl₂O₄ ends, before relaxing and in one cell of its face, in Al, O₂ at 0.6 Å, BeO₂ at 1.4 Å, Al₂ at 2.1 Å"], "other_endings": [], "bonding": "shortest distance across 2.01 Å (O–Cu, the film's atom first); contacts within 1.17 times their covalent radii and 0.7 Å of both atoms' shortest: O–Cu 4.2 per nm² at 2.01–2.21 Å, Al–S 4.2 per nm² at 2.35–2.42 Å, Al–Cu 1.4 per nm² at 2.74 Å", "structure": {"cell_A": [[3.892, 6.179, 0.0], [-7.784, 6.179, 0.0], [0.0, 0.0, 60.48]], "symbols": "S Cu S Bi Bi S Cu S S Cu S Bi Bi S Cu S S Cu S Bi Bi S Cu S S Cu S Bi Bi S Cu S S Cu S Bi Bi S Cu S S Cu S Bi Bi S Cu S S Cu S Bi Bi S Cu S S Cu S Bi Bi S Cu S S Cu S Bi Bi S Cu S S Cu S Bi Bi S Cu S S Cu S Bi Bi S Cu S S Cu S Bi Bi S Cu S Al O O Be O O Al Al O O Be O O Al Al O O Be O O Al Al O O Be O O Al Al O O Be O O Al Al O O Be O O Al Al O O Be O O Al Al O O Be O O Al Al O O Be O O Al Al O O Be O O Al Al O O Be O O Al Al O O Be O O Al Al O O Be O O Al Al O O Be O O Al Al O O Be O O Al Al O O Be O O Al Al O O Be O O Al Al O O Be O O Al Al O O Be O O Al Al O O Be O O Al Al O O Be O O Al Al O O Be O O Al Al O O Be O O Al Al O O Be O O Al", "substrate_atoms": 96, "positions_from_the_learned_potential_A": [[-4.86, 5.33, 7.1], [-0.97, 7.44, 7.8], [-2.92, 8.42, 8.28], [-2.92, 10.94, 8.8], [-0.98, 7.65, 10.78], [-4.86, 3.98, 11.25], [-2.92, 10.84, 12.32], [-2.92, 6.93, 12.43], [-2.92, 10.02, 14.45], [-2.92, 7.75, 14.56], [-0.97, 7.03, 15.61], [-4.86, 4.52, 16.14], [-2.92, 7.84, 17.92], [-2.92, 11.5, 18.46], [-4.86, 4.61, 19.51], [-0.97, 8.51, 19.62], [-4.86, 5.42, 21.64], [-0.97, 7.7, 21.75], [-2.92, 8.41, 22.8], [-2.92, 10.93, 23.34], [-0.97, 7.61, 25.12], [-4.86, 3.94, 25.65], [-2.92, 10.84, 26.7], [-2.92, 6.93, 26.81], [-2.92, 10.02, 28.83], [-2.92, 7.75, 28.95], [-0.94, 7.0, 29.98], [-4.82, 4.45, 30.5], [-3.01, 7.85, 32.1], [-2.93, 11.51, 33.58], [-4.64, 4.37, 34.02], [-1.08, 8.31, 33.87], [2.92, 5.33, 7.1], [-4.86, 7.44, 7.8], [0.98, 2.24, 8.28], [0.97, 4.76, 8.8], [-4.87, 7.65, 10.78], [-4.86, 10.16, 11.25], [0.97, 4.66, 12.32], [-6.81, 6.93, 12.43], [0.97, 3.84, 14.45], [0.97, 1.57, 14.56], [-4.86, 7.03, 15.61], [-4.86, 10.7, 16.14], [0.97, 1.66, 17.92], [0.97, 5.32, 18.46], [-4.86, 10.79, 19.51], [-4.86, 8.51, 19.62], [2.92, 5.42, 21.64], [-4.86, 7.7, 21.75], [0.97, 2.24, 22.8], [0.97, 4.75, 23.34], [-4.86, 7.61, 25.12], [-4.86, 10.12, 25.65], [0.97, 4.66, 26.7], [-6.81, 6.93, 26.81], [0.97, 3.84, 28.83], [0.97, 1.57, 28.95], [-4.9, 6.99, 29.97], [-4.89, 10.71, 30.44], [-6.68, 7.67, 32.46], [0.98, 5.35, 32.82], [-4.93, 10.52, 33.42], [-4.75, 8.36, 33.94], [-0.97, 5.33, 7.1], [-0.97, 1.26, 7.8], [0.98, 8.42, 8.28], [-2.92, 4.76, 8.8], [-0.98, 1.47, 10.78], [-0.97, 3.98, 11.25], [-2.92, 4.66, 12.32], [0.97, 6.93, 12.43], [-2.92, 3.84, 14.45], [0.97, 7.75, 14.56], [-0.97, 0.85, 15.61], [-0.97, 4.52, 16.14], [0.97, 7.84, 17.92], [-2.92, 5.32, 18.46], [-0.97, 4.61, 19.51], [-0.97, 2.34, 19.62], [-0.97, 5.42, 21.64], [-0.97, 1.52, 21.75], [0.97, 8.41, 22.8], [-2.92, 4.75, 23.34], [-0.97, 1.43, 25.12], [-0.97, 3.94, 25.65], [-2.92, 4.66, 26.7], [0.97, 6.93, 26.81], [-2.92, 3.84, 28.83], [0.97, 7.75, 28.95], [-0.98, 0.89, 30.0], [-0.94, 4.52, 30.68], [1.03, 7.79, 32.23], [-3.03, 5.29, 32.67], [-2.15, 4.44, 34.63], [-0.85, 2.9, 33.69], [2.0, 5.86, 53.33], [-5.56, 6.64, 53.38], [-4.12, 11.88, 53.38], [-7.04, 6.86, 52.84], [0.38, 2.12, 52.52], [1.67, 7.25, 52.41], [1.26, 3.53, 51.81], [-1.19, 2.57, 51.81], [-6.82, 6.17, 51.16], [2.32, 5.02, 51.02], [1.91, 6.49, 50.79], [0.46, 6.73, 50.23], [-1.04, 1.48, 50.23], [-7.08, 7.26, 49.69], [-5.15, 10.36, 49.23], [-5.57, 6.63, 48.65], [-4.11, 11.86, 48.63], [-6.55, 5.44, 47.98], [0.36, 1.9, 47.96], [1.59, 7.24, 47.74], [-5.82, 7.73, 47.11], [-0.63, 0.52, 47.11], [-6.75, 6.16, 46.48], [2.26, 5.32, 46.26], [1.39, 7.96, 46.23], [0.42, 6.77, 45.57], [-1.05, 1.55, 45.58], [-0.01, 3.04, 44.98], [1.93, 6.13, 44.54], [-5.59, 6.7, 43.93], [-4.12, 11.92, 43.95], [-7.04, 6.93, 43.28], [0.32, 2.23, 43.26], [1.68, 7.19, 43.04], [1.31, 3.61, 42.41], [-1.28, 2.58, 42.41], [-6.84, 6.21, 41.78], [2.31, 4.99, 41.56], [1.88, 6.47, 41.53], [0.43, 6.7, 40.88], [-1.03, 1.48, 40.87], [-7.09, 7.27, 40.27], [-5.14, 10.36, 39.82], [-5.56, 6.63, 39.28], [-4.08, 11.86, 39.29], [-6.51, 5.45, 38.66], [0.38, 1.91, 38.58], [1.58, 7.22, 38.37], [-5.77, 7.74, 37.7], [3.21, 6.64, 37.74], [-6.75, 6.21, 37.13], [2.31, 5.24, 37.01], [1.4, 7.89, 36.74], [0.4, 6.75, 36.18], [-1.0, 1.5, 36.27], [-0.03, 2.85, 35.92], [-4.48, 7.92, 53.33], [-0.37, 8.7, 53.38], [-2.82, 7.76, 53.38], [-1.85, 8.92, 52.84], [-2.22, 10.36, 52.52], [-4.82, 9.31, 52.41], [-5.22, 5.59, 51.81], [-3.78, 10.8, 51.81], [-1.63, 8.23, 51.16], [-4.17, 7.08, 51.02], [-4.57, 8.55, 50.79], [-6.02, 8.79, 50.23], [-3.63, 9.72, 50.23], [-1.89, 9.32, 49.69], [-3.85, 6.24, 49.23], [-0.39, 8.69, 48.65], [-2.81, 7.74, 48.63], [-1.36, 7.5, 47.98], [-2.23, 10.14, 47.96], [-4.9, 9.3, 47.74], [-4.53, 3.61, 47.11], [-3.23, 8.76, 47.11], [-1.56, 8.22, 46.48], [-4.22, 7.38, 46.26], [-5.09, 10.02, 46.23], [-6.07, 8.83, 45.57], [-3.64, 9.79, 45.58], [-2.61, 11.28, 44.98], [-4.55, 8.19, 44.54], [-0.4, 8.76, 43.93], [-2.83, 7.8, 43.95], [-1.85, 8.99, 43.28], [-2.28, 10.47, 43.26], [-4.8, 9.25, 43.04], [-5.17, 5.67, 42.41], [-3.88, 10.82, 42.41], [-1.65, 8.27, 41.78], [-4.18, 7.05, 41.56], [-4.6, 8.53, 41.53], [-6.06, 8.76, 40.88], [-3.63, 9.72, 40.87], [-1.9, 9.33, 40.26], [-3.83, 6.25, 39.81], [-0.37, 8.7, 39.26], [-2.78, 7.75, 39.27], [-1.33, 7.51, 38.64], [-2.2, 10.16, 38.54], [-4.88, 9.27, 38.37], [-4.47, 3.61, 37.67], [-3.26, 8.73, 37.7], [-1.57, 8.27, 37.1], [-4.18, 7.33, 36.97], [-5.11, 9.98, 36.76], [1.65, 2.67, 36.2], [-3.6, 9.81, 36.21], [-2.65, 11.2, 35.9], [-3.18, 3.8, 53.33], [0.92, 4.58, 53.38], [-1.52, 3.64, 53.38], [-0.55, 4.8, 52.84], [-0.92, 6.24, 52.52], [-3.52, 5.19, 52.41], [-0.03, 7.65, 51.81], [-2.49, 6.68, 51.81], [-0.33, 4.11, 51.16], [-2.87, 2.96, 51.02], [-3.28, 4.43, 50.79], [-4.73, 4.67, 50.23], [-2.33, 5.6, 50.23], [-0.59, 5.2, 49.69], [-2.55, 2.12, 49.23], [0.91, 4.57, 48.65], [-1.52, 3.62, 48.63], [-0.07, 3.39, 47.98], [-0.94, 6.02, 47.96], [-3.6, 5.18, 47.74], [0.66, 5.67, 47.11], [-1.93, 4.64, 47.11], [-0.26, 4.1, 46.48], [-2.93, 3.26, 46.26], [-3.8, 5.9, 46.23], [-4.77, 4.71, 45.57], [-2.35, 5.67, 45.58], [-1.31, 7.16, 44.98], [-3.26, 4.07, 44.54], [0.9, 4.64, 43.93], [-1.53, 3.68, 43.95], [-0.55, 4.87, 43.28], [-0.98, 6.35, 43.26], [-3.51, 5.13, 43.04], [0.02, 7.73, 42.41], [-2.58, 6.7, 42.41], [-0.35, 4.15, 41.78], [-2.88, 2.93, 41.56], [-3.31, 4.41, 41.53], [-4.76, 4.65, 40.88], [-2.33, 5.6, 40.87], [-0.6, 5.21, 40.26], [-2.54, 2.11, 39.82], [0.9, 4.56, 39.27], [-1.51, 3.62, 39.26], [-0.04, 3.38, 38.66], [-0.94, 6.02, 38.54], [-3.58, 5.17, 38.28], [0.71, 5.67, 37.67], [-1.96, 4.59, 37.72], [-0.31, 4.14, 37.07], [-2.89, 3.22, 36.87], [-3.81, 5.9, 36.72], [-4.82, 4.76, 36.07], [-2.29, 5.74, 36.07], [-1.22, 7.11, 35.86]], "relaxed_positions_A": [[-4.86, 5.33, 7.1], [-0.97, 7.44, 7.8], [-2.92, 8.42, 8.28], [-2.92, 10.94, 8.8], [-0.98, 7.65, 10.78], [-4.86, 3.98, 11.25], [-2.92, 10.84, 12.32], [-2.92, 6.93, 12.43], [-2.92, 10.02, 14.45], [-2.92, 7.75, 14.56], [-0.97, 7.03, 15.61], [-4.86, 4.52, 16.14], [-2.92, 7.84, 17.92], [-2.92, 11.5, 18.46], [-4.86, 4.61, 19.51], [-0.97, 8.51, 19.62], [-4.86, 5.42, 21.64], [-0.97, 7.7, 21.75], [-2.92, 8.41, 22.8], [-2.92, 10.93, 23.34], [-0.97, 7.61, 25.12], [-4.86, 3.94, 25.65], [-2.92, 10.84, 26.7], [-2.92, 6.93, 26.81], [-2.92, 10.02, 28.83], [-2.92, 7.75, 28.95], [-0.94, 7.01, 29.99], [-4.81, 4.46, 30.52], [-3.03, 7.84, 32.13], [-2.95, 11.54, 33.54], [-4.7, 4.43, 33.97], [-1.07, 8.35, 33.86], [2.92, 5.33, 7.1], [-4.86, 7.44, 7.8], [0.98, 2.24, 8.28], [0.97, 4.76, 8.8], [-4.87, 7.65, 10.78], [-4.86, 10.16, 11.25], [0.97, 4.66, 12.32], [-6.81, 6.93, 12.43], [0.97, 3.84, 14.45], [0.97, 1.57, 14.56], [-4.86, 7.03, 15.61], [-4.86, 10.7, 16.14], [0.97, 1.66, 17.92], [0.97, 5.32, 18.46], [-4.86, 10.79, 19.51], [-4.86, 8.51, 19.62], [2.92, 5.42, 21.64], [-4.86, 7.7, 21.75], [0.97, 2.24, 22.8], [0.97, 4.75, 23.34], [-4.86, 7.61, 25.12], [-4.86, 10.12, 25.65], [0.97, 4.66, 26.7], [-6.81, 6.93, 26.81], [0.97, 3.84, 28.83], [0.97, 1.57, 28.95], [-4.89, 6.98, 29.94], [-4.89, 10.7, 30.45], [-6.71, 7.72, 32.45], [0.94, 5.34, 32.85], [-4.95, 10.52, 33.45], [-4.77, 8.35, 33.97], [-0.97, 5.33, 7.1], [-0.97, 1.26, 7.8], [0.98, 8.42, 8.28], [-2.92, 4.76, 8.8], [-0.98, 1.47, 10.78], [-0.97, 3.98, 11.25], [-2.92, 4.66, 12.32], [0.97, 6.93, 12.43], [-2.92, 3.84, 14.45], [0.97, 7.75, 14.56], [-0.97, 0.85, 15.61], [-0.97, 4.52, 16.14], [0.97, 7.84, 17.92], [-2.92, 5.32, 18.46], [-0.97, 4.61, 19.51], [-0.97, 2.34, 19.62], [-0.97, 5.42, 21.64], [-0.97, 1.52, 21.75], [0.97, 8.41, 22.8], [-2.92, 4.75, 23.34], [-0.97, 1.43, 25.12], [-0.97, 3.94, 25.65], [-2.92, 4.66, 26.7], [0.97, 6.93, 26.81], [-2.92, 3.84, 28.83], [0.97, 7.75, 28.95], [-0.97, 0.86, 29.98], [-0.95, 4.53, 30.7], [1.05, 7.78, 32.26], [-3.0, 5.3, 32.74], [-2.38, 4.19, 34.83], [-0.89, 2.95, 33.68], [2.01, 5.91, 53.31], [-5.55, 6.69, 53.36], [-4.11, 11.93, 53.36], [-7.03, 6.91, 52.82], [0.39, 2.17, 52.5], [1.67, 7.3, 52.4], [1.27, 3.58, 51.79], [-1.18, 2.62, 51.79], [-6.81, 6.22, 51.14], [2.33, 5.07, 51.0], [1.92, 6.54, 50.78], [0.47, 6.78, 50.21], [-1.03, 1.53, 50.21], [-7.07, 7.31, 49.67], [-5.14, 10.41, 49.21], [-5.57, 6.68, 48.63], [-4.1, 11.91, 48.61], [-6.54, 5.5, 47.96], [0.37, 1.96, 47.94], [1.6, 7.29, 47.72], [-5.81, 7.78, 47.09], [-0.62, 0.57, 47.09], [-6.74, 6.21, 46.46], [2.27, 5.37, 46.24], [1.4, 8.01, 46.22], [0.42, 6.82, 45.55], [-1.04, 1.6, 45.56], [-0.0, 3.09, 44.96], [1.94, 6.18, 44.52], [-5.58, 6.75, 43.92], [-4.11, 11.97, 43.93], [-7.03, 6.98, 43.26], [0.33, 2.28, 43.24], [1.69, 7.24, 43.02], [1.32, 3.66, 42.39], [-1.27, 2.63, 42.39], [-6.83, 6.26, 41.76], [2.32, 5.04, 41.54], [1.89, 6.52, 41.52], [0.44, 6.76, 40.87], [-1.02, 1.53, 40.85], [-7.08, 7.32, 40.27], [-5.14, 10.4, 39.81], [-5.56, 6.67, 39.26], [-4.08, 11.91, 39.27], [-6.51, 5.5, 38.65], [0.38, 1.96, 38.56], [1.58, 7.28, 38.33], [-5.77, 7.79, 37.7], [3.22, 6.68, 37.72], [-6.75, 6.26, 37.1], [2.31, 5.29, 36.98], [1.4, 7.93, 36.72], [0.4, 6.8, 36.16], [-1.0, 1.54, 36.24], [-0.01, 2.89, 35.94], [-4.47, 7.97, 53.31], [-0.36, 8.75, 53.36], [-2.81, 7.81, 53.36], [-1.84, 8.97, 52.82], [-2.21, 10.41, 52.5], [-4.81, 9.36, 52.4], [-5.21, 5.64, 51.79], [-3.78, 10.85, 51.79], [-1.62, 8.28, 51.14], [-4.16, 7.13, 51.0], [-4.56, 8.6, 50.78], [-6.01, 8.84, 50.21], [-3.62, 9.77, 50.21], [-1.88, 9.37, 49.67], [-3.84, 6.29, 49.21], [-0.38, 8.74, 48.63], [-2.81, 7.79, 48.61], [-1.35, 7.56, 47.96], [-2.22, 10.19, 47.94], [-4.89, 9.35, 47.72], [-4.52, 3.66, 47.09], [-3.22, 8.81, 47.09], [-1.55, 8.27, 46.46], [-4.22, 7.43, 46.24], [-5.09, 10.07, 46.22], [-6.06, 8.88, 45.55], [-3.63, 9.84, 45.56], [-2.6, 11.33, 44.96], [-4.54, 8.24, 44.52], [-0.39, 8.81, 43.92], [-2.82, 7.85, 43.93], [-1.84, 9.04, 43.26], [-2.27, 10.52, 43.24], [-4.79, 9.3, 43.02], [-5.16, 5.72, 42.39], [-3.87, 10.87, 42.39], [-1.64, 8.32, 41.76], [-4.17, 7.1, 41.54], [-4.6, 8.58, 41.52], [-6.05, 8.81, 40.87], [-3.62, 9.77, 40.85], [-1.9, 9.38, 40.26], [-3.83, 6.29, 39.81], [-0.36, 8.75, 39.22], [-2.77, 7.8, 39.25], [-1.33, 7.56, 38.63], [-2.2, 10.21, 38.51], [-4.87, 9.32, 38.34], [-4.47, 3.65, 37.65], [-3.26, 8.77, 37.68], [-1.57, 8.32, 37.07], [-4.19, 7.38, 36.95], [-5.11, 10.02, 36.76], [1.65, 2.72, 36.19], [-3.61, 9.85, 36.18], [-2.66, 11.23, 35.9], [-3.18, 3.85, 53.31], [0.93, 4.64, 53.36], [-1.51, 3.69, 53.36], [-0.54, 4.86, 52.82], [-0.91, 6.29, 52.5], [-3.52, 5.24, 52.4], [-0.02, 7.7, 51.79], [-2.48, 6.74, 51.79], [-0.33, 4.16, 51.14], [-2.86, 3.01, 51.0], [-3.27, 4.48, 50.78], [-4.72, 4.72, 50.21], [-2.33, 5.65, 50.21], [-0.58, 5.26, 49.67], [-2.54, 2.17, 49.21], [0.92, 4.62, 48.63], [-1.51, 3.67, 48.61], [-0.06, 3.44, 47.96], [-0.93, 6.07, 47.94], [-3.59, 5.23, 47.72], [0.67, 5.72, 47.09], [-1.92, 4.69, 47.09], [-0.25, 4.15, 46.46], [-2.92, 3.31, 46.24], [-3.79, 5.95, 46.22], [-4.77, 4.76, 45.55], [-2.34, 5.72, 45.56], [-1.3, 7.21, 44.96], [-3.25, 4.13, 44.52], [0.91, 4.69, 43.92], [-1.52, 3.73, 43.93], [-0.54, 4.92, 43.26], [-0.97, 6.4, 43.24], [-3.5, 5.18, 43.02], [0.02, 7.78, 42.39], [-2.57, 6.75, 42.39], [-0.35, 4.2, 41.76], [-2.87, 2.98, 41.54], [-3.3, 4.47, 41.52], [-4.75, 4.7, 40.87], [-2.32, 5.65, 40.85], [-0.59, 5.27, 40.27], [-2.54, 2.16, 39.82], [0.9, 4.61, 39.25], [-1.52, 3.66, 39.22], [-0.04, 3.43, 38.66], [-0.94, 6.07, 38.52], [-3.59, 5.21, 38.26], [0.72, 5.71, 37.66], [-1.95, 4.65, 37.71], [-0.31, 4.2, 37.05], [-2.88, 3.28, 36.79], [-3.81, 5.95, 36.7], [-4.83, 4.81, 36.03], [-2.3, 5.77, 36.07], [-1.23, 7.13, 35.86]], "largest_force_eV_per_A": 0.055}, "notes_on_the_results": {"warnings": ["The joined cell has rearranged, moving an atom of Cu in BiCuS₂ by 1.7 Å, and another search could end elsewhere.", "The comparison with measurements had no search of the whole zone, and took every spin–orbit shift from r²SCAN, so it doesn't test how the edges of BiCuS₂ are found here."]}, "run_times": ["structure search with the learned potential PET-MAD and D3 (264 atoms): 907 s on 16 vCPUs (AMD EPYC).", "r²SCAN+rVV10 potentials and edges of a bulk crystal in our DFT code, 2 runs (16 to 28 atoms): 4 to 9 s each on 16 vCPUs (AMD EPYC).", "HSE06 band edges of a bulk crystal in our DFT code (16 atoms): 8 s on 60 vCPUs (AMD EPYC).", "HSE06 band edges of a bulk crystal in our DFT code (28 atoms): 11 s on 16 vCPUs (AMD EPYC).", "r²SCAN+rVV10 relaxation of a slab in our DFT code, 3 runs (96 to 264 atoms): 47 to 1,244 s each on 16 vCPUs (AMD EPYC).", "r²SCAN+rVV10 single point of a slab in our DFT code, 3 runs (96 to 264 atoms): 47 to 369 s each on 16 vCPUs (AMD EPYC, Intel Xeon).", "HSE06 band edges of BiCuS₂, at listed points and over the zone, in our DFT code (16 atoms): 25 s on 16 vCPUs (AMD EPYC).", "HSE06 band edges of BiCuS₂ over the zone, without and with spin–orbit coupling, each started from r²SCAN, in our DFT code (16 atoms): 782 s on 16 vCPUs (Intel Xeon).", "HSE06 band edges of BeAl₂O₄, at listed points and over the zone, in our DFT code (28 atoms): 18 s on 16 vCPUs (Intel Xeon)."]}